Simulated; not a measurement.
{"formula": "Rb2Mg3S4", "space_group": "Ibam", "property": "Bader charges", "method": {"name": "r²SCAN+rVV10, with Bader's analysis of the density", "program": "our DFT code", "known_error": "In our tests on over 100 crystals, our DFT code's and VASP's mean charges of an element differed by 0.01 e in the median, and by about 0.3 e at most, in perchlorates, where our DFT code's match a calculation with all the electrons."}, "notes": ["A Bader charge is not an oxidation state: in a salt it's usually smaller, and in an alloy it also counts how the atoms share the space.", "Our own script averages the atoms' charges, and gives any maximum of the density on a bond between two like atoms of a non-metal or metalloid to those atoms.", "The remaining notes are on the crystal's structure and ground state.", "The gap in r²SCAN+rVV10 is typically 20 to 30% too narrow, by our tests."], "structure": {"cell": {"a": 5.999, "b": 11.263, "c": 13.771}, "sites": [["Rb", "8j", 0.2365, 0.381, 0], ["Mg", "4a", 0, 0, 0.25], ["Mg", "8g", 0, 0.2768, 0.25], ["S", "16k", 0.2172, 0.1347, 0.1481]], "relaxed_in": "r²SCAN+rVV10", "starting_structure": "a guess, made by putting other elements into another crystal's structure, and relaxing or resizing it with learned potentials"}, "values": {"mean_charges_e": {"Rb": 0.83, "Mg": 1.66, "S": -1.66}, "mean_basin_volumes_Å3": {"Rb": 28.2, "Mg": 6.2, "S": 39.4}}, "ground_state": {"method": "r²SCAN+rVV10", "program": "our DFT code", "energy_above_hull_meV_per_atom": 0, "magnetic_order": "none"}, "run_times": {"this_property": ["Our DFT code, r²SCAN+rVV10 single point with Bader charges (18 atoms, 128 k-points): 9 s on 16 vCPUs (AMD EPYC)."]}}